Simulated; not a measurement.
{"series": "Adsorption of the monoaminosilanes on β-Si₃N₄(0001) with 6.0 F and 6.0 NH per nm²", "what_changes": "the amino group", "about": "These values are gathered from the members' own records, and the series may have further members that aren't given here. A pair of members is compared in the methods that have both. The methods disagree on it if two put it in opposite orders, each by more than any stated margin, and it's otherwise too close to tell if one is within that margin. Signs are counted likewise. A percentage is null where the mean size is within the margin. Agreement between methods doesn't show that they're right.", "quantities": [{"quantity": "adsorption energy, in eV", "methods_and_checks": ["Plane-wave PAW DFT, with one adsorbate in a periodic slab's cell. A learned potential proposed the poses, r²SCAN+rVV10 relaxed the best, and the other functionals took its lowest structure, which they relaxed again on metals and left as it was elsewhere, so another form may be lower in them. Each value is for the lowest structure found in which the adsorbate stays whole, counted from the clean slab and the free adsorbate, and is negative for binding. A member that reacted in every start, or in effect in its lowest structure, is missing. Reactions weren't searched for and no barrier was calculated, so a member with no remark on a lower product may be only metastable too. Members can also differ in their cell, as each one's coverage shows, and unlike surfaces in their slab's thickness and in how fully they're ended."], "members": [{"member": "SiH3(NMe2)", "note": "0.7 per nm²; no bond to the surface; its class is unchecked against measurements", "r²SCAN+rVV10": -0.51, "rev-vdW-DF2": -0.44, "RPBE-D3": -0.46, "HSE06-D3": -0.57, "ωB97M-V": -0.56}, {"member": "SiH3(NiPr2)", "note": "0.7 per nm²; no bond to the surface; its class is unchecked against measurements", "r²SCAN+rVV10": -0.57, "rev-vdW-DF2": -0.49, "RPBE-D3": -0.53, "HSE06-D3": -0.63, "ωB97M-V": -0.63}, {"member": "SiH3(NSi2H6)", "note": "0.7 per nm²; no bond to the surface; its class is unchecked against measurements", "r²SCAN+rVV10": -0.51, "rev-vdW-DF2": -0.44, "RPBE-D3": -0.48, "HSE06-D3": -0.64, "ωB97M-V": -0.59}], "agreement": {"margin": 0.05, "all methods": {"on_each_member's_sign": {"agree": 3, "disagree": 0}, "on_each_pair's_order": {"agree": 0, "disagree": 0, "too_close_to_tell": 3}}, "rev-vdW-DF2 against r²SCAN+rVV10": {"on_each_member's_sign": {"agree": 3, "disagree": 0}, "on_each_pair's_order": {"agree": 0, "disagree": 0, "too_close_to_tell": 3}, "mean_difference": 0.0733, "mean_absolute_difference_as_percent_of_the_mean_size": 13.8, "mean_absolute_difference_in_changes_between_members_as_percent_of_their_mean_size": null}, "RPBE-D3 against r²SCAN+rVV10": {"on_each_member's_sign": {"agree": 3, "disagree": 0}, "on_each_pair's_order": {"agree": 1, "disagree": 0, "too_close_to_tell": 2}, "mean_difference": 0.04, "mean_absolute_difference_as_percent_of_the_mean_size": 7.5, "mean_absolute_difference_in_changes_between_members_as_percent_of_their_mean_size": null}, "HSE06-D3 against r²SCAN+rVV10": {"on_each_member's_sign": {"agree": 3, "disagree": 0}, "on_each_pair's_order": {"agree": 1, "disagree": 0, "too_close_to_tell": 2}, "mean_difference": -0.0833, "mean_absolute_difference_as_percent_of_the_mean_size": 15.7, "mean_absolute_difference_in_changes_between_members_as_percent_of_their_mean_size": null}, "ωB97M-V against r²SCAN+rVV10": {"on_each_member's_sign": {"agree": 3, "disagree": 0}, "on_each_pair's_order": {"agree": 1, "disagree": 0, "too_close_to_tell": 2}, "mean_difference": -0.0633, "mean_absolute_difference_as_percent_of_the_mean_size": 11.9, "mean_absolute_difference_in_changes_between_members_as_percent_of_their_mean_size": null}}}]}